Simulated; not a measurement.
{"property": "segregation of a dopant, solute or vacancy to a planar fault", "host": "Si", "host_structure": "diamond-cubic", "fault": "intrinsic stacking fault on (1 1 1)", "guest": "interstitial Cu, at a charge of +1", "series": ["Interstitials at the intrinsic stacking fault on (1 1 1) in diamond-cubic Si"], "definition": "A segregation energy is that of the cell with the guest at a site, less that with it at the reference, 11.4 Å from the fault's middle. A negative one means that the fault binds the guest. The cell has a uniform background of opposite charge, and no free carriers. The record is for this charge alone, which needn't be the stable one.", "method": "r²SCAN in VASP 6.6.1, with plane waves and PAW, in a fixed periodic cell of 192 sites, in which the faults lie 25 Å apart and the guest 13.3 Å from its images. The learned potential PET-MAD, which knows no charge, relaxed 17 starts, in the empty spheres and bonds near the fault and far from it. r²SCAN relaxed every atom from 15 starts, among them the potential's lowest forms, shaken and without symmetry. It took the PAW files Si and Cu, and our own optimiser moved the atoms. Any Bader charges are critic2's, on VASP's grid, and any moments are within the PAW spheres. The plane waves had a cutoff of 370 eV, with Gaussian smearing of 0.01 eV, and energies are taken to zero width. The k-mesh was 2×2×1, shifted off Γ. Each final structure was run with and without spin, unless it had closed shells and a gap of over 0.4 eV, and the lower state kept. HSE06 and PBEsol repeated the main sites as single points on r²SCAN's structures, at 370 and 370 eV. The structures were scaled by 0.999 for PBEsol, which brings the pure host to that functional's own volume. HSE06 began from r²SCAN's spin, at the one k-point (¼, ¼, ¼) and with a coarser grid for the orbitals, and its energies add r²SCAN's change from those to its own mesh and grid. There is no spin–orbit coupling, and no vibration or temperature. Neighbours are listed out to 2.87 Å, or to 1.22 times the nearest one's distance if that is more. The clean fault's and the perfect crystal's values are from smaller cells, with their own meshes and cutoffs. VASP's warning BRMIX is harmless where it comes from starting a charged cell with neutral atoms' densities.", "known_errors": "No segregation energy has been checked against a measurement. Wider or longer cells moved ten guests' energies by 0.003 eV (3%) on average, and at most by 0.019. A search with about three times the starts, and harder shakes, changed one of 32 cases drawn at random by over 0.01 eV: an interstitial H, by 0.08. None of those guests had a lone pair. Any checks and tests that are quoted were made in another program, our DFT code, on like cells. On 33 cases in semiconductors, the two programs' segregation energies differed on average by 0.005 eV (2%) in r²SCAN and 0.004 (2%) in HSE06, and at most by 0.04 of 1.5 eV.", "segregation_energy_on_the_lowest_site_found_in_the_fault's_own_layers_eV": {"r2SCAN": -0.068, "HSE06": 0.04, "PBEsol": 0.009}, "agreement": "The methods disagree on the sign. They span 0.108, or 277% of their mean size.", "sites": [{"height_ang": -0.01, "segregation_energy_eV": {"r2SCAN": -0.068, "HSE06": 0.04, "PBEsol": 0.009}, "r2SCAN": {"neighbours_ang": "6 Si at 2.352", "bader_charge_e": -0.1, "gap_on_a_mesh_that_misses_the_band_edges_eV": 0.92}}, {"height_ang": -1.58, "segregation_energy_eV": {"r2SCAN": -0.014}, "r2SCAN": {"neighbours_ang": "2 Si at 2.237, 2 Si at 2.510, 2 Si at 2.524, 2 Si at 2.546", "bader_charge_e": 0.0, "gap_on_a_mesh_that_misses_the_band_edges_eV": 1.01}}, {"height_ang": -1.58, "segregation_energy_eV": {"r2SCAN": 0.029}, "r2SCAN": {"neighbours_ang": "2 Si at 2.288, 3 Si at 2.363, 1 Si at 2.367", "bader_charge_e": -0.1, "gap_on_a_mesh_that_misses_the_band_edges_eV": 0.92}}, {"height_ang": -1.63, "segregation_energy_eV": {"r2SCAN": 0.202}, "r2SCAN": {"neighbours_ang": "1 Si at 2.512, 1 Si at 2.524, 2 Si at 2.546, 1 Si at 2.560, 1 Si at 2.583, 1 Si at 2.945, 1 Si at 2.971, 1 Si at 2.985, 1 Si at 3.009, 1 Si at 3.035, 1 Si at 3.049", "bader_charge_e": 0.3, "gap_on_a_mesh_that_misses_the_band_edges_eV": 0.68}}, {"height_ang": -2.96, "segregation_energy_eV": {"r2SCAN": 0.016}, "r2SCAN": {"neighbours_ang": "3 Si at 2.333, 3 Si at 2.381", "bader_charge_e": 0.0, "gap_on_a_mesh_that_misses_the_band_edges_eV": 0.87}}, {"height_ang": -4.39, "segregation_energy_eV": {"r2SCAN": -0.02}, "r2SCAN": {"neighbours_ang": "1 Si at 2.396, 1 Si at 2.421, 1 Si at 2.433, 1 Si at 2.450, 1 Si at 2.693, 1 Si at 2.711, 1 Si at 2.733, 1 Si at 2.751, 1 Si at 2.773, 1 Si at 2.790", "bader_charge_e": 0.2, "gap_on_a_mesh_that_misses_the_band_edges_eV": 0.87}}, {"height_ang": -4.75, "segregation_energy_eV": {"r2SCAN": 0.057}, "r2SCAN": {"neighbours_ang": "2 Si at 2.350, 4 Si at 2.357", "bader_charge_e": 0.0, "gap_on_a_mesh_that_misses_the_band_edges_eV": 0.91}}, {"height_ang": -10.66, "segregation_energy_eV": {"r2SCAN": 0.001}, "r2SCAN": {"neighbours_ang": "1 Si at 2.400, 2 Si at 2.421, 1 Si at 2.460, 2 Si at 2.699, 1 Si at 2.732, 1 Si at 2.750, 2 Si at 2.782", "bader_charge_e": 0.2, "gap_on_a_mesh_that_misses_the_band_edges_eV": 0.76}}, {"height_ang": -10.98, "segregation_energy_eV": {"r2SCAN": 0.073}, "r2SCAN": {"neighbours_ang": "3 Si at 2.343, 3 Si at 2.369", "bader_charge_e": 0.0, "gap_on_a_mesh_that_misses_the_band_edges_eV": 0.86}}, {"height_ang": -11.38, "role": "the reference", "stands_at_eV": 0.0, "r2SCAN": {"neighbours_ang": "1 Si at 2.413, 1 Si at 2.420, 1 Si at 2.427, 1 Si at 2.443, 1 Si at 2.713, 1 Si at 2.724, 1 Si at 2.736, 1 Si at 2.744, 1 Si at 2.757, 1 Si at 2.766", "bader_charge_e": 0.2, "gap_on_a_mesh_that_misses_the_band_edges_eV": 0.76}}], "clean_fault_r2SCAN": {"energy_mJ_per_m2": 55.2, "expansion_along_the_normal_ang": 0.042, "volume_for_each_site_ang3": 20.16}, "perfect_crystal_r2SCAN": {"space_group": "Fd-3m (227)", "unstrained_cell_to_which_the_indices_refer": {"a_ang": 5.44, "b_ang": 5.44, "c_ang": 5.44, "alpha": 90.0, "beta": 90.0, "gamma": 90.0}, "bulk_modulus_at_fixed_shape_and_sites_GPa": 98, "unstrained_gap_on_its_own_denser_mesh_eV": 0.78}, "structures_r2SCAN": {"about": "The atoms are those nearest the guest, in Å from it, with z along the fault's normal.", "cell_ang": [[11.54, -6.663, 0.0], [0.0, 13.325, 0.0], [0.0, 0.0, 25.168]], "at_a_height_of_-0.01_ang": ["Cu 0.000 0.000 0.000", "Si -2.003 1.159 -0.415", "Si 0.002 -2.314 -0.415", "Si -2.002 -1.156 0.429", "Si 2.005 1.157 -0.415", "Si 2.004 -1.157 0.429", "Si 0.001 2.314 0.429", "Si -1.935 1.119 -2.784", "Si 0.001 -2.234 -2.784", "Si 1.937 1.118 -2.785", "Si -1.935 -1.117 2.799", "Si 0.001 2.236 2.798", "Si 1.937 -1.117 2.798", "Si -1.923 -1.110 -3.556", "Si 0.001 2.223 -3.556", "Si 1.925 -1.110 -3.556", "Si 0.001 -2.221 3.570", "Si -1.923 1.112 3.570", "Si 1.926 1.112 3.570"], "at_the_reference": ["Cu 0.000 0.000 0.000", "Si 0.023 0.005 2.413", "Si -1.960 1.150 -0.832", "Si 0.023 -2.281 -0.831", "Si 1.994 1.143 -0.828", "Si -1.915 1.123 1.560", "Si 0.022 -2.232 1.561", "Si -1.914 -1.112 -1.608", "Si 1.957 1.122 1.562", "Si 0.019 2.240 -1.607", "Si 1.956 -1.114 -1.607"]}, "run_times": ["r²SCAN relaxation of the perfect crystal, in VASP (2 atoms): 40 s on 16 vCPUs (AMD EPYC).", "r²SCAN relaxation of a fault, with single points of it and of the perfect crystal, in VASP (16 atoms): 158 s on 32 vCPUs (AMD EPYC).", "a search of a guest's sites and forms on the learned potential PET-MAD (192 atoms): 129 s on 16 vCPUs (AMD EPYC).", "r²SCAN runs of the wide cell without a guest, in VASP, 2 runs (192 atoms): 408 to 1,831 s each on 32 vCPUs (AMD EPYC).", "r²SCAN relaxation and single point of a guest at one site, in VASP, 15 runs (193 atoms): 1,181 to 10,540 s each on 32 vCPUs (AMD EPYC, Intel Xeon).", "HSE06 single points on r²SCAN's structures, in VASP, 2 runs (193 atoms): 1,137 to 2,325 s each on 32 vCPUs (AMD EPYC).", "PBEsol search for the perfect crystal's volume, in VASP (2 atoms): 10 s on 16 vCPUs (Intel Xeon).", "PBEsol single points on r²SCAN's structures, in VASP, 2 runs (193 atoms): 422 to 428 s each on 32 vCPUs (AMD EPYC)."]}